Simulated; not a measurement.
{"formula": "Sr3Pd", "space_group": "Pnma", "property": "orbital make-up of the electronic states", "method": {"name": "r²SCAN, with Löwdin's projections of the states", "program": "our DFT code", "known_error": "In our tests on 61 crystals, our DFT code and VASP agreed within 0.05 eV on a centre and 1 point on a share nine times in ten, but another choice of orbitals often changes a share by 10 to 60% of itself, and typically moves a centre by 0.1 eV, or by 0.3 for an early metal's d and 0.7 for a metal's p."}, "notes": ["Our DFT code projects the states on free atoms' orbitals, made orthogonal by Löwdin's method, and our own script averages over energy, so counts and shares are approximate.", "A shell's centre is the mean energy of the middle 80% of its filled states, over all its element's atoms, and its marks are the means around their 10% and 90% points. Its count includes its share of the bonds, so a formally empty shell has one too.", "Energies are from the Fermi level, and states are counted down to −12 eV. A shell may have gaps between its marks, so its centre is a mean and needn't be a level. Weight in a distant band can pull a mark far out, and the centre too.", "Densities of states are of both spins, and are converged to about 5%, except beside narrow peaks and in dips. Those at the Fermi level are averaged over about 0.1 eV, so beside a steep edge they take in its tail.", "The rest of the states lies in shells that aren't named, such as most elements' outer s, or in no orbital, as between the atoms. Most metals' empty p shells aren't projected on, so their neighbours' counts and shares take in part of that weight.", "The empty d shell of Sr is projected on for the shares, and not for the counts.", "The d shell of Sr is wide enough to take in part of the neighbours' states, so its weight at the Fermi level can be too high."], "values": {"filled_shells": {"Pd 4d": {"electrons_per_atom": 9.7, "centre_eV": -2.73, "lower_mark_eV": -2.9, "upper_mark_eV": -2.6}}, "states_at_the_fermi_level_per_eV_per_atom": 0.57, "mean_states_per_eV_per_atom_in_ranges_from_the_fermi_level": {"−1.5 to 0 eV": 0.56, "−0.3 to 0 eV": 0.63, "0 to 0.3 eV": 0.72, "0 to 1.5 eV": 1.1}, "shares_at_the_fermi_level_percent": {"Sr 4d": 71, "Pd 4d": 3, "the rest": 26}, "states_at_the_fermi_level_per_eV_per_atom_of_its_element": {"Sr 4d": 0.54, "Pd 4d": 0.064}}, "structure": {"cell": {"a": 8.114, "b": 10.792, "c": 7.205}, "sites": [["Sr", "4c", 0.0499, 0.25, 0.1589], ["Sr", "8d", 0.1684, 0.0732, 0.674], ["Pd", "4c", 0.3799, 0.25, 0.9509]], "relaxed_in": "r²SCAN", "starting_structure": "a guess, made by putting other elements into another crystal's structure, and relaxing or resizing it with learned potentials"}, "ground_state": {"method": "r²SCAN", "program": "our DFT code", "energy_above_hull_meV_per_atom": 13, "magnetic_order": "none"}, "notes_on_the_results": {"notes": ["Within 1.5 eV of the Fermi level the density of states, per eV and atom and averaged over about 0.1 eV, is highest (1.72) at +0.75 eV. Within 1.5 eV of the Fermi level it is lowest (0.43) at −0.50 eV."]}, "run_times": {"this_property": ["Our DFT code, r²SCAN single point with density of states, 2 runs (16 atoms, 100 k-points, 432-point k-mesh for the density of states): 49 to 73 s each on 16 vCPUs.", "Of these, the runs added for the analysis of the shells (methods run: r²SCAN) used 13 vCPU-minutes.", "Of these, the runs added for the analysis of the Fermi level (methods run: r²SCAN) used 19 vCPU-minutes.", "A calculation may also rest on runs that weren't added for it."]}}